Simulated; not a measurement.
{"material": "amorphous Ge₂₇Si₈Se₄₇.₅Te₁₇.₆", "family": "chalcogenide glasses", "design": {"Ge": 27, "As": 0, "Sb": 0, "Si": 8, "Ga": 0, "chalcogens": {"Se": 73, "Te": 27}}, "nominal_atomic_percent": {"Ge": 27, "Si": 8, "Se": 47.45, "Te": 17.55}, "method": "One small cell of this glass, which a learned potential quenched from the melt. r²SCAN-D3 in the DFT code relaxed the atoms without spin, in a cell whose volume the potential had set, and HSE06 was run on the result. A gap lies between a cell's highest filled and lowest empty levels at Γ. The gap without tail states leaves about four orbitals per hundred atoms out of each band. The formation energy is from the elements' crystals, with no correction. The quench is many orders of magnitude faster than any real melt's, and the glass has no hydrogen or pores, so a deposited film may be denser or lighter. This composition may crystallise or unmix when it is really melted. In tests r²SCAN-D3 lowered the potential's resting cells by 20 to 75 meV/atom, so the potential's structures are approximate.", "check_against_measurements": "None of these values has been checked against measurements.", "atoms_in_the_cell": {"Ge": 21, "Se": 38, "Si": 6, "Te": 14}, "shows_crystalline_order": false, "formation_energy_ev_per_atom": -0.153, "r2scan_gap_ev": 0.72, "r2scan_gap_without_tail_states_ev": 1.273, "hse06_gap_ev": 1.176, "hse06_gap_without_tail_states_ev": 1.744, "relaxation": {"converged": true, "steps": 18, "energy_change_ev": -2.056, "largest_force_left_ev_per_angstrom": 0.031}, "structure_from_the_learned_potential": {"cubic_cell_side_angstrom": 13.631, "positions_angstrom": {"Ge": [[7.077, 5.004, 5.449], [3.216, 6.705, 12.912], [6.767, 12.044, 0.401], [0.218, 0.526, 8.903], [9.775, 10.485, 1.638], [9.162, 3.146, 11.093], [6.184, 8.366, 11.443], [12.836, 12.979, 1.801], [13.19, 8.857, 6.487], [1.218, 5.31, 7.152], [1.401, 4.467, 3.27], [10.952, 7.76, 1.04], [4.329, 4.938, 9.728], [4.137, 6.09, 5.285], [0.779, 5.71, 12.422], [1.205, 11.02, 4.144], [10.956, 4.748, 0.342], [10.69, 4.866, 6.29], [7.827, 1.413, 12.208], [4.784, 0.011, 6.769], [5.881, 4.449, 12.753]], "Se": [[3.304, 13.209, 1.115], [2.938, 6.416, 3.288], [1.321, 3.536, 5.621], [8.423, 12.007, 8.964], [0.216, 13.432, 6.633], [8.548, 5.239, 7.305], [7.498, 9.863, 1.192], [0.533, 8.609, 4.398], [3.634, 1.622, 8.149], [7.702, 3.632, 3.574], [3.421, 0.384, 4.821], [13.555, 7.684, 11.253], [12.834, 0.111, 13.159], [9.165, 6.27, 0.535], [5.352, 6.305, 0.468], [0.367, 0.884, 3.248], [11.297, 4.001, 11.761], [4.981, 3.984, 6.035], [1.03, 9.987, 7.988], [10.542, 8.813, 3.126], [4.761, 11.365, 7.486], [10.687, 5.734, 4.058], [12.364, 12.472, 9.702], [12.819, 6.181, 1.058], [2.91, 7.011, 7.101], [3.63, 10.487, 3.577], [10.961, 9.716, 13.332], [0.28, 10.909, 1.835], [11.428, 10.468, 6.524], [10.73, 2.755, 1.65], [3.933, 7.329, 10.626], [3.827, 3.721, 11.835], [6.234, 7.144, 4.875], [6.231, 1.027, 10.431], [12.907, 2.696, 9.047], [2.648, 8.832, 0.3], [3.298, 3.083, 2.371], [9.688, 1.904, 9.103]], "Si": [[2.004, 1.374, 1.722], [4.197, 12.632, 3.173], [6.367, 10.981, 9.086], [9.977, 3.625, 3.608], [13.039, 11.571, 7.711], [7.824, 0.596, 8.867]], "Te": [[6.605, 2.434, 0.587], [6.66, 13.078, 2.987], [7.038, 8.583, 8.884], [12.48, 6.505, 7.564], [10.902, 2.365, 5.567], [10.38, 12.786, 2.695], [2.566, 0.188, 9.945], [5.236, 10.964, 11.346], [0.805, 2.091, 13.236], [9.062, 12.913, 12.838], [7.434, 5.092, 10.715], [1.254, 9.679, 12.014], [1.415, 4.196, 9.551], [7.197, 0.904, 6.431]]}}, "structure_relaxed_by_dft": {"cubic_cell_side_angstrom": 13.631, "positions_angstrom": {"Ge": [[7.078, 5.389, 5.356], [3.484, 7.096, 13.075], [7.036, 11.925, 0.15], [0.113, 0.142, 8.888], [9.834, 10.609, 1.844], [9.027, 3.274, 11.091], [6.605, 8.582, 11.732], [12.834, 12.767, 1.976], [13.023, 8.583, 6.441], [1.222, 5.015, 7.224], [1.252, 4.536, 3.167], [10.925, 7.981, 0.981], [4.764, 5.507, 9.65], [4.057, 6.145, 5.321], [1.839, 5.239, 12.786], [1.25, 10.611, 4.303], [10.848, 4.979, 0.133], [10.772, 5.003, 6.093], [7.649, 1.562, 12.212], [4.768, 13.408, 6.774], [5.819, 4.652, 12.89]], "Se": [[2.879, 13.027, 1.068], [2.957, 6.374, 3.29], [1.397, 3.498, 5.517], [8.531, 12.403, 9.067], [0.066, 12.957, 6.672], [8.742, 5.833, 7.016], [7.63, 9.906, 1.23], [0.582, 8.109, 4.526], [3.479, 1.302, 8.123], [7.828, 4.401, 3.317], [3.415, 0.056, 4.803], [0.904, 6.617, 10.943], [12.911, 13.335, 13.247], [9.138, 6.599, 0.213], [5.459, 6.489, 0.679], [0.248, 0.836, 3.262], [11.211, 4.065, 11.598], [5.131, 4.087, 5.855], [0.707, 9.554, 8.178], [10.411, 8.738, 3.166], [5.033, 11.203, 7.702], [11.391, 5.723, 3.917], [12.173, 12.217, 9.797], [12.68, 6.381, 0.765], [2.791, 6.792, 7.306], [3.69, 10.198, 3.425], [11.059, 10.067, 13.462], [0.092, 10.61, 2.111], [11.178, 10.104, 6.648], [10.544, 2.99, 1.429], [4.364, 7.725, 10.845], [3.833, 4.085, 11.61], [6.009, 7.5, 5.147], [6.103, 1.351, 10.355], [12.831, 2.341, 9.006], [2.435, 9.049, 0.296], [3.106, 3.038, 2.288], [9.468, 2.333, 8.952]], "Si": [[1.81, 1.33, 1.646], [4.013, 12.375, 2.992], [6.665, 11.152, 9.318], [10.056, 3.927, 3.447], [12.781, 11.209, 7.838], [7.693, 0.884, 8.78]], "Te": [[6.275, 2.448, 0.562], [6.361, 13.184, 2.392], [7.549, 8.857, 9.188], [12.446, 6.253, 7.738], [10.674, 2.484, 5.462], [10.399, 12.859, 2.989], [2.456, 13.545, 9.967], [5.432, 11.231, 11.676], [0.424, 2.006, 13.279], [9.115, 13.187, 12.848], [7.42, 5.392, 10.884], [0.992, 9.121, 11.791], [1.252, 3.723, 9.507], [6.975, 1.1, 6.383]]}}, "run_times": ["a learned potential's quench at 0.5 K/ps in LAMMPS, 4 melts to a run, 4 runs (399 to 400 atoms): 8,101 to 8,248 s each on 4 vCPUs (AMD EPYC).", "a learned potential's quench of 6 small cells in LAMMPS (80 atoms): 302 s on 4 vCPUs (AMD EPYC).", "r²SCAN-D3 relaxation, 6 runs (78 to 81 atoms): 128 to 347 s each on 16 vCPUs (AMD EPYC).", "r²SCAN-D3 single point, 6 runs (78 to 81 atoms): 11 to 19 s each on 16 vCPUs (AMD EPYC).", "HSE06 single point, 6 runs (78 to 81 atoms): 29 to 79 s each on 16 vCPUs (AMD EPYC, Intel Xeon)."]}